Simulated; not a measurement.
{"subject": "A substitution in water: the Al–O bond of [OH][Al+2:1](<-[OH2])(<-[OH2])(<-[OH2])(<-[OH2])<-[OH2:2], attacked in water by water, with 3 further water molecules", "context": "The etchant is met in rinses and every aqueous bath. Clusters and etchants are crossed systematically, so this needn't be a workable etch, and one step's rate isn't a film's etch rate.", "cluster_smiles": "[OH][Al+2:1](<-[OH2])(<-[OH2])(<-[OH2])(<-[OH2])<-[OH2:2]", "etchant_smiles": "[OH2:3]", "numbered_atoms": "1 is the centre, 2 leaves it, and 3 or an atom like it attacks. Protons on N, O, S and halogens are free to move, so the names are of the starting forms.", "total_charge": 2, "method": {"search": "A learned potential (OrbMol-v2), with a correction for the solvent that we fitted to DFT, searched at random for the complexes, intermediates and saddles, with protons passing directly or by way of the other molecules. It kept only paths on which the named etchant breaks the named bond, though a water may bind the centre too, and which leave the cluster's other bonds whole. So an attack by another of the molecules, on another bond or on a capping group may be faster. Most of that search ran on a quicker network that we taught to copy the potential, which then refined the lowest. A second search tried more of the waters on each metal, and other ways of sharing them and their protons, at the minima and saddles of the likelier paths, and a third did so again at those that then seemed to decide the barrier. DFT converged those that seemed clearly lower, and ωB97M-V chose among them. B3LYP-D4 binds each of a metal's ligands about 10 kJ/mol more weakly than ωB97M-V. That, and its liking for H₃O⁺, were then allowed for in choosing those forms, the paths and the side wells. All structures are closed shells, so no path by way of radicals, or of the solid's own electrons and holes, was searched.", "structures_and_vibrations": "B3LYP-D4 in PySCF, in a C-PCM continuum of water with SMD's radii (but at least 2 Å for metals), then converged the lowest candidates, followed each saddle downhill to both its ends by relaxations in short steps, and gave the vibrations, by differences of its forces. Its basis is def2-SVP on H to F, and def2-TZVP on heavier atoms without the main groups' f functions, with diffuse functions on N, chalcogens and halogens. Every structure, vibration and energy here is from DFT or beyond. ", "energies": "Final energies are single points by PySCF, in the def2-TZVPD basis with density fitting, in SMD's continuum of water at 25 °C, with SMD18's radii for Br and I and at least 2 Å for each metal. Elements past Kr have def2's scalar-relativistic core potentials, and there is no other relativity, no spin–orbit coupling and no counterpoise correction. The second continuum is C-PCM, with 1.2 times the van der Waals radii (1.32 Å for H, and at least 2.4 Å for metals) and no surface tensions. The values in a vacuum are on the same structures. There most ions with two or more negative charges don't bind their last electrons, which only the basis holds in. CCSD(T) is a composite estimate of its basis limit in a vacuum, with ωB97M-V's solvation energy added: Hartree–Fock in quadruple zeta, MP2's correlation extrapolated from triple and quadruple zeta (both by PySCF), and Psi4's DLPNO-CCSD(T) less its local MP2 in triple zeta, with its normal cut-offs, but for a tight one on pairs and looser ones on triples. The bases are jun-cc-pV(n+d)Z for H, B to F and Al to Cl, cc-pwCVnZ for the d block, and aug-cc-pwCVnZ less its highest diffuse shell for the heavier p block, with core potentials from Cu on. The d block's outer cores and the heavier p block's d shells are correlated, and other cores are frozen. On 14 small reactions of ours, the local approximation was 0.014 eV (0.6% of their mean size) from canonical CCSD(T) on average, and at most 0.04 eV (3%), and bound every complex a little too weakly.", "charges_and_bond_orders": "Charges, Wiberg's bond orders (both in intrinsic atomic orbitals) and frontier levels are ωB97M-V's in SMD. Atoms are numbered by their lines in that point's own structure, and angles are in degrees.", "free_energies": "A free energy adds to each method's energy the zero-point and thermal terms of a rigid rotor and harmonic oscillator, with Grimme's free-rotor entropy for soft modes, at 1 mol/L. Each state is the lowest arrangement that was found for it, with no symmetry number or entropy of conformers, so values are for one bond. Changes of conformer and of hydrogen bonds, the moves of protons away from an intermediate's centre or within the reactants' and products' complexes, and a metal's uptake of water are all taken to be fast.", "barriers_and_rates": "The barrier is the largest rise in free energy along the path, from the separate reactants, their complex, or any intermediate that is reached before that rise's top. B3LYP-D4, with estimated thermal terms, judges which minima off the path are so reached. But where such a minimum seemed deep enough to raise the barrier, and its way in lay within about 30 kJ/mol of that top, ωB97M-V at 25 °C settles it for all methods. Every method's barrier is along the path that is lowest by ωB97M-V, which needn't be its own lowest. Rates are Eyring's, with no tunnelling or recrossing. The continuum is that of pure water at 25 °C at every temperature, which is a rough stand-in for a hot or concentrated bath, and its own entropy is counted in the energy. Bringing molecules together costs a gas's entropy here, so a barrier from the separate reactants probably grows too fast with temperature, by roughly 15 kJ/mol in 100 K, and these rates give no reliable activation energy."}, "known_errors": "These calculations missed their check against measurements, in every method. On 31 measured rates of molecules in water, ωB97M-V's barriers are 13 kJ/mol (17%) off on average, which is over a hundredfold in rate. It orders 49 of 53 clearly different pairs of molecules' rates rightly, but its differences are about as far off as the measured ones are large. Against 19 etch rates of Si, Ge and their compounds, each taken as one site's barrier, it's 27 kJ/mol (30%) off, and orders only 16 of 21 clear pairs rightly, so it doesn't predict selectivities. Its 22 activation energies are 30 kJ/mol (51%) too low on average. No molecule tested an oxidation, fluoride's attack on Si, or any bond of Si or Ge but Si–O, and nothing tested HfO₂, ZrO₂, a low-k film or any III–V compound but AlN. For metals, ωB97M-V's barriers are 15 kJ/mol (29%) too low on average for eight exchanges on dissolved Al and Ga. Against nine etch rates of metals' oxides they are 44 (54%) too low, and order only 8 of 14 clear pairs rightly. In our own tests, three new searches in place of the one, with an earlier and less thorough way of following them up, moved 102 barriers by 4 kJ/mol (6%) on average, 13 of them by over 10, and by at most 26. Converging and vibrating the structures again in a triple-zeta basis on every atom moved 21 smaller cases' barriers by 1.2 kJ/mol (1.4%) on average, and by at most 4. The forces leave out the grid's response. Adding it, on a finer grid, moved 34 structures' free energies by 0.3 kJ/mol on average (0.4% of a typical barrier), and by at most 3.", "separate_reactants": {"about": "The zero of every level is the cluster alone at 1 mol/L, and the etchant together with its waters at 13.8 mol/L, which is pure water's 55.3 shared among such clusters, each in the continuum. Its metal has taken up no more water there, so the other levels include any that it then binds.", "cluster": {"centre": "Al2", "centre's_charge": 1.54, "centre's_neighbours": [{"atoms": "Al2–O7", "group": "OH₂, which leaves", "length_ang": 1.95, "bond_order": 0.34, "charge": -0.69, "hydrogen_bonds_accepted": 0}, {"atoms": "Al2–O1", "group": "OH", "length_ang": 1.768, "bond_order": 0.61, "charge": -1.0, "hydrogen_bonds_accepted": 0, "angle_from_the_leaving_atom": 93}, {"atoms": "Al2–O3", "group": "OH₂", "length_ang": 1.936, "bond_order": 0.35, "charge": -0.69, "hydrogen_bonds_accepted": 0, "angle_from_the_leaving_atom": 89}, {"atoms": "Al2–O4", "group": "OH₂", "length_ang": 1.955, "bond_order": 0.34, "charge": -0.69, "hydrogen_bonds_accepted": 0, "angle_from_the_leaving_atom": 84}, {"atoms": "Al2–O5", "group": "OH₂", "length_ang": 1.954, "bond_order": 0.34, "charge": -0.69, "hydrogen_bonds_accepted": 0, "angle_from_the_leaving_atom": 169}, {"atoms": "Al2–O6", "group": "OH₂", "length_ang": 1.934, "bond_order": 0.35, "charge": -0.69, "hydrogen_bonds_accepted": 0, "angle_from_the_leaving_atom": 90}], "highest_filled_eV": -10.981, "lowest_empty_eV": 0.266}, "etchant_with_its_waters": {"molecules": "4 H₂O", "highest_filled_eV": -11.552}}, "mechanism": "exchange of water, in which the metal's uptake of water isn't counted as a step of its own", "lowest_path_found": [{"point": "the reactants' complex", "molecules": "AlH₁₁O₆²⁺ + 4 H₂O", "free_energy_at_25_C_kJ_per_mol": {"ωB97M-V": -18.7, "PBE0-D3(BJ)": -29.6, "r²SCAN-D4": -31.3, "LC-ωPBE-D3(BJ)": -19.8, "CCSD(T)": -12.3, "ωB97M-V in C-PCM": -28.6}, "energy_without_thermal_terms_by_ωB97M-V_kJ_per_mol": -80.5, "centre": "Al2", "centre's_charge": 1.51, "centre's_neighbours": [{"atoms": "Al2–O7", "group": "OH₂, which leaves", "length_ang": 1.927, "bond_order": 0.37, "charge": -0.71, "hydrogen_bonds_accepted": 0}, {"atoms": "Al2–O1", "group": "OH₂", "length_ang": 1.929, "bond_order": 0.37, "charge": -0.72, "hydrogen_bonds_accepted": 0, "angle_from_the_leaving_atom": 89}, {"atoms": "Al2–O4", "group": "OH₂", "length_ang": 1.923, "bond_order": 0.37, "charge": -0.71, "hydrogen_bonds_accepted": 0, "angle_from_the_leaving_atom": 95}, {"atoms": "Al2–O5", "group": "OH₂", "length_ang": 1.972, "bond_order": 0.34, "charge": -0.69, "hydrogen_bonds_accepted": 0, "angle_from_the_leaving_atom": 87}, {"atoms": "Al2–O6", "group": "OH₂", "length_ang": 1.962, "bond_order": 0.34, "charge": -0.69, "hydrogen_bonds_accepted": 0, "angle_from_the_leaving_atom": 171}, {"atoms": "Al2–O10", "group": "OH", "length_ang": 1.792, "bond_order": 0.55, "charge": -0.94, "hydrogen_bonds_accepted": 1, "angle_from_the_leaving_atom": 95}]}, {"point": "saddle 1", "what": "Between the two ends of its descents, Al2–O7 breaks.", "unstable_mode_per_cm": "83i", "that_mode_mostly_changes": ["Al2–O7"], "free_energy_at_25_C_kJ_per_mol": {"ωB97M-V": 12.9, "PBE0-D3(BJ)": 2.6, "r²SCAN-D4": 3.9, "LC-ωPBE-D3(BJ)": 12.9, "CCSD(T)": 16.8, "ωB97M-V in C-PCM": 0.9}, "energy_without_thermal_terms_by_ωB97M-V_kJ_per_mol": -38.9, "centre": "Al2", "centre's_charge": 1.53, "centre's_neighbours": [{"atoms": "Al2–O7", "group": "OH₂, which leaves", "length_ang": 2.917, "bond_order": 0.09, "charge": -0.72, "hydrogen_bonds_accepted": 1}, {"atoms": "Al2–O1", "group": "OH", "length_ang": 1.749, "bond_order": 0.64, "charge": -0.99, "hydrogen_bonds_accepted": 0, "angle_from_the_leaving_atom": 178}, {"atoms": "Al2–O3", "group": "OH₂", "length_ang": 1.896, "bond_order": 0.38, "charge": -0.71, "hydrogen_bonds_accepted": 0, "angle_from_the_leaving_atom": 71}, {"atoms": "Al2–O4", "group": "OH₂", "length_ang": 1.91, "bond_order": 0.37, "charge": -0.72, "hydrogen_bonds_accepted": 0, "angle_from_the_leaving_atom": 85}, {"atoms": "Al2–O5", "group": "OH₂", "length_ang": 1.902, "bond_order": 0.4, "charge": -0.72, "hydrogen_bonds_accepted": 0, "angle_from_the_leaving_atom": 79}, {"atoms": "Al2–O6", "group": "OH₂", "length_ang": 1.867, "bond_order": 0.42, "charge": -0.73, "hydrogen_bonds_accepted": 0, "angle_from_the_leaving_atom": 73}]}, {"point": "the products' complex", "molecules": "AlH₁₁O₆²⁺ + 4 H₂O", "free_energy_at_25_C_kJ_per_mol": {"ωB97M-V": -20.6, "PBE0-D3(BJ)": -31.2, "r²SCAN-D4": -33.9, "LC-ωPBE-D3(BJ)": -21.3, "CCSD(T)": -14.5, "ωB97M-V in C-PCM": -35.3}, "energy_without_thermal_terms_by_ωB97M-V_kJ_per_mol": -81.8, "centre": "Al2", "centre's_charge": 1.51, "centre's_neighbours": [{"atoms": "Al2–O7", "group": "OH₂, which leaves", "length_ang": 3.786, "bond_order": 0, "charge": -0.76, "hydrogen_bonds_accepted": 1}, {"atoms": "Al2–O1", "group": "OH", "length_ang": 1.796, "bond_order": 0.54, "charge": -0.93, "hydrogen_bonds_accepted": 1}, {"atoms": "Al2–O3", "group": "OH₂", "length_ang": 1.971, "bond_order": 0.34, "charge": -0.69, "hydrogen_bonds_accepted": 0}, {"atoms": "Al2–O4", "group": "OH₂", "length_ang": 1.962, "bond_order": 0.34, "charge": -0.69, "hydrogen_bonds_accepted": 0}, {"atoms": "Al2–O5", "group": "OH₂", "length_ang": 1.931, "bond_order": 0.37, "charge": -0.72, "hydrogen_bonds_accepted": 0}, {"atoms": "Al2–O6", "group": "OH₂", "length_ang": 1.913, "bond_order": 0.37, "charge": -0.71, "hydrogen_bonds_accepted": 0}, {"atoms": "Al2–O10", "group": "OH₂", "length_ang": 1.92, "bond_order": 0.37, "charge": -0.72, "hydrogen_bonds_accepted": 0}]}], "barrier": {"at_25_C_kJ_per_mol": {"ωB97M-V": 31.6, "PBE0-D3(BJ)": 32.1, "r²SCAN-D4": 35.2, "LC-ωPBE-D3(BJ)": 32.8, "CCSD(T)": 29.1, "ωB97M-V in C-PCM": 29.5}, "range_over_the_methods_kJ_per_mol": 6.1, "that_range_as_percent_of_ωB97M-V's_barrier": 19, "by_ωB97M-V_it_runs": "from the reactants' complex to saddle 1", "its_parts_by_ωB97M-V_kJ_per_mol": {"energy_in_a_vacuum": 47.4, "the_continuum": -5.8, "zero_point_energy": -6.1, "thermal_enthalpy": 2.2, "minus_T_times_entropy": -6.1}, "the_same_rise_by_the_structures'_B3LYP-D4_kJ_per_mol": 25.2}, "rates": [{"celsius": 25, "barrier_by_ωB97M-V_kJ_per_mol": 31.6, "log10_of_the_rate_per_second_in_pure_water": {"ωB97M-V": 7.3, "PBE0-D3(BJ)": 7.2, "r²SCAN-D4": 6.6, "LC-ωPBE-D3(BJ)": 7.1, "CCSD(T)": 7.7, "ωB97M-V in C-PCM": 7.6}}, {"celsius": 80, "barrier_by_ωB97M-V_kJ_per_mol": 30.8, "log10_of_the_rate_per_second_in_pure_water": {"ωB97M-V": 8.3, "PBE0-D3(BJ)": 8.2, "r²SCAN-D4": 7.8, "LC-ωPBE-D3(BJ)": 8.1, "CCSD(T)": 8.7, "ωB97M-V in C-PCM": 8.6}}, {"celsius": 160, "barrier_by_ωB97M-V_kJ_per_mol": 36.5, "log10_of_the_rate_per_second_in_pure_water": {"ωB97M-V": 8.6, "PBE0-D3(BJ)": 9.3, "r²SCAN-D4": 9.0, "LC-ωPBE-D3(BJ)": 8.5, "CCSD(T)": 8.1, "ωB97M-V in C-PCM": 9.6}}], "starts_in_the_search": 10534, "doubts": ["With a charge of +2, the continuum's errors are likely to be much larger than usual."], "series": ["[OH][Al+2:1](<-[OH2])(<-[OH2])(<-[OH2])(<-[OH2])<-[OH2:2] with each etchant"], "structures_ang": {"the separate cluster": ["O -1.109 1.636 -0.027", "Al -0.111 0.176 -0.040", "O 1.051 0.785 1.385", "O 1.024 -1.413 -0.130", "O -1.148 -0.876 1.239", "O -1.103 -0.673 -1.466", "O 1.149 0.913 -1.333", "H -1.888 1.625 0.544", "H 0.750 1.506 1.963", "H 1.601 0.183 1.915", "H 1.944 -1.338 -0.434", "H 1.004 -2.067 0.589", "H -1.218 -0.552 2.154", "H -2.036 -1.173 0.975", "H -0.722 -1.379 -2.015", "H -1.686 -0.134 -2.028", "H 1.677 1.684 -1.063", "H 0.821 1.099 -2.230"], "the reactants' complex": ["O -0.149 1.193 -1.945", "Al 0.056 -0.528 -1.100", "O -0.196 3.214 -0.322", "O -1.411 -0.009 0.030", "O 1.491 -0.866 -2.411", "O -1.177 -1.166 -2.486", "O 1.410 0.241 0.035", "O -0.870 1.740 1.914", "O 1.062 -0.025 2.619", "O 0.122 -2.147 -0.333", "O 0.002 -2.437 2.298", "H 0.465 1.399 -2.668", "H -0.455 2.820 0.544", "H -0.200 2.017 -1.352", "H -1.273 0.666 0.764", "H -1.909 -0.746 0.418", "H 1.332 -1.527 -3.105", "H 2.387 -1.027 -2.069", "H -1.648 -1.998 -2.315", "H -1.811 -0.552 -2.892", "H 1.352 0.130 1.035", "H 1.684 1.158 -0.131", "H -1.540 1.969 2.577", "H -0.169 1.222 2.379", "H 1.814 -0.016 3.230", "H 0.666 -0.944 2.648", "H 0.750 -2.779 -0.705", "H -0.858 3.897 -0.508", "H 0.001 -2.370 1.297", "H -0.927 -2.529 2.556"], "saddle 1": ["O -1.932 -1.608 1.499", "Al -0.762 -0.757 0.516", "O -0.597 -1.690 -1.127", "O 0.701 -1.843 1.089", "O -1.861 0.486 -0.413", "O -0.082 0.676 1.500", "O 1.213 0.580 -1.164", "O -1.120 2.919 0.393", "O 2.347 0.760 2.417", "O -2.188 -0.534 -2.891", "O 2.968 -0.863 0.268", "H -2.838 -1.274 1.500", "H -0.431 -2.646 -1.135", "H -1.157 -1.440 -1.912", "H 0.745 -2.017 2.044", "H 1.633 -1.593 0.792", "H -2.114 0.317 -1.355", "H -1.720 1.460 -0.281", "H -0.331 1.600 1.255", "H 0.853 0.689 1.894", "H 1.270 1.544 -1.067", "H 1.087 0.431 -2.114", "H -1.742 3.505 0.852", "H -0.582 3.494 -0.174", "H 2.806 0.171 1.779", "H 2.461 0.343 3.285", "H -3.024 -0.935 -3.179", "H -1.805 -0.119 -3.681", "H 2.518 -0.309 -0.418", "H 3.685 -1.346 -0.170"], "the products' complex": ["O 1.307 0.263 -0.514", "Al 0.242 0.668 0.874", "O -0.866 1.130 2.437", "O 1.606 1.829 1.676", "O -0.561 2.226 0.063", "O -1.241 -0.394 0.299", "O -1.258 1.811 -2.409", "O -1.380 -0.955 -2.264", "O 1.017 -2.043 -1.711", "O 0.837 -0.820 1.930", "O 0.800 -3.142 0.769", "H 1.357 0.935 -1.206", "H -1.183 2.041 2.555", "H -0.623 0.791 3.315", "H 1.619 2.029 2.627", "H 2.527 1.704 1.393", "H -0.861 2.115 -0.900", "H -0.063 3.058 0.115", "H -2.111 -0.256 0.704", "H -1.375 -0.619 -0.672", "H -1.352 0.832 -2.480", "H -2.121 2.174 -2.663", "H -0.537 -1.476 -2.288", "H -2.081 -1.534 -2.600", "H 1.221 -1.149 -1.284", "H 1.756 -2.247 -2.303", "H 1.702 -0.739 2.363", "H 0.804 -1.745 1.504", "H 0.870 -2.892 -0.187", "H -0.053 -3.595 0.859"]}, "run_times": ["search by a learned potential (OrbMol-v2) plus a model of solvation (30 atoms): 867 s on 32 vCPUs (AMD EPYC).", "convergence of saddles, with the descents to their ends, by B3LYP-D4 in C-PCM water, in PySCF (30 atoms): 685 s on 8 vCPUs (AMD EPYC).", "relaxation of the lowest candidates by B3LYP-D4 in C-PCM water, in PySCF, 2 runs (30 atoms): 341 to 360 s each on 8 vCPUs (AMD EPYC).", "search by a learned potential (OrbMol-v2) plus a model of solvation, 5 runs (12 to 30 atoms): 147 to 957 s each on 16 vCPUs (AMD EPYC).", "vibrations by B3LYP-D4 in C-PCM water, in PySCF, 4 runs (18 to 30 atoms): 228 to 1,160 s each on 16 vCPUs (AMD EPYC, Intel Xeon).", "def2-TZVPD single points in PySCF, in four functionals in SMD water, and in ωB97M-V also in C-PCM and a vacuum, 5 runs (12 to 30 atoms): 81 to 1,629 s each on 4 vCPUs (AMD EPYC).", "relaxation of the lowest candidates by B3LYP-D4 in C-PCM water, in PySCF, 2 runs (12 to 18 atoms): 133 to 345 s each on 4 vCPUs (AMD EPYC).", "vibrations by B3LYP-D4 in C-PCM water, in PySCF (12 atoms): 235 s on 4 vCPUs (Intel Xeon)."]}